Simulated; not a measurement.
{"formula": "SrNb5O8", "space_group": "P4/m", "property": "orbital make-up of the electronic states", "method": {"name": "r²SCAN, with Löwdin's projections of the states", "program": "our DFT code", "known_error": "In our tests on 61 crystals, our DFT code and VASP agreed within 0.05 eV on a centre and 1 point on a share nine times in ten, but another choice of orbitals often changes a share by 10 to 60% of itself, and typically moves a centre by 0.1 eV, or by 0.3 for an early metal's d and 0.7 for a metal's p."}, "notes": ["Our DFT code projects the states on free atoms' orbitals, made orthogonal by Löwdin's method, and our own script averages over energy, so counts and shares are approximate.", "A shell's centre is the mean energy of the middle 80% of its filled states, over all its element's atoms, and its marks are the means around their 10% and 90% points. Its count includes its share of the bonds, so a formally empty shell has one too.", "What a shell has below the lowest energy that is counted, as in the 2s bands of N, O and F, is left out, so its count can be short.", "Energies are from the Fermi level, and states are counted down to −12 eV. A shell may have gaps between its marks, so its centre is a mean and needn't be a level. Weight in a distant band can pull a mark far out, and the centre too.", "Densities of states are of both spins, and are converged to about 5%, except beside narrow peaks and in dips. Those at the Fermi level are averaged over about 0.1 eV, so beside a steep edge they take in its tail.", "The rest of the states lies in shells that aren't named, such as most elements' outer s, or in no orbital, as between the atoms. Most metals' empty p shells aren't projected on, so their neighbours' counts and shares take in part of that weight.", "The empty d shell of Sr is projected on for the shares, and not for the counts.", "The d shell of Sr is wide enough to take in part of the neighbours' states, so its weight at the Fermi level can be too high."], "values": {"filled_shells": {"Nb 4d": {"electrons_per_atom": 3.3, "centre_eV": -3.96, "lower_mark_eV": -7.4, "upper_mark_eV": -0.9}, "O 2p": {"electrons_per_atom": 4.9, "centre_eV": -5.67, "lower_mark_eV": -7.4, "upper_mark_eV": -3.8}}, "states_at_the_fermi_level_per_eV_per_atom": 0.13, "mean_states_per_eV_per_atom_in_ranges_from_the_fermi_level": {"−1.5 to 0 eV": 0.24, "−0.3 to 0 eV": 0.11, "0 to 0.3 eV": 0.19, "0 to 1.5 eV": 0.31}, "shares_at_the_fermi_level_percent": {"Nb 4d": 78, "O 2p": 15, "Sr 4d": 1, "the rest": 5}, "states_at_the_fermi_level_per_eV_per_atom_of_its_element": {"Sr 4d": 0.022, "Nb 4d": 0.28, "O 2p": 0.034}}, "structure": {"cell": {"a": 6.564, "c": 4.105}, "sites": [["Sr", "1a", 0, 0, 0], ["Nb", "1c", 0.5, 0.5, 0], ["Nb", "4k", 0.2099, 0.3993, 0.5], ["O", "4j", 0.2015, 0.3828, 0], ["O", "4k", 0.0978, 0.7041, 0.5]], "relaxed_in": "r²SCAN", "starting_structure": "a guess, made by putting other elements into another crystal's structure, and relaxing or resizing it with learned potentials"}, "ground_state": {"method": "r²SCAN", "program": "our DFT code", "energy_above_hull_meV_per_atom": 3, "magnetic_order": "none"}, "notes_on_the_results": {"notes": ["Within 1.5 eV of the Fermi level the density of states, per eV and atom and averaged over about 0.1 eV, is highest (0.52) at the upper end of that range. Within 1.5 eV of the Fermi level it is lowest (0.10) at −0.20 eV."]}, "run_times": {"this_property": ["Our DFT code, r²SCAN single point with density of states, 2 runs (14 atoms, 324 k-points, 1,600-point k-mesh for the density of states): 21 to 23 s each on 16 vCPUs (AMD EPYC).", "Of these, the runs added for the analysis of the shells (methods run: r²SCAN) used 6.1 vCPU-minutes.", "Of these, the runs added for the analysis of the Fermi level (methods run: r²SCAN) used 5.6 vCPU-minutes.", "A calculation may also rest on runs that weren't added for it."]}}